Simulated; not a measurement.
{"formula": "Ca3La2Ir3O14", "space_group": "C2/m", "property": "Bader charges", "method": {"name": "r²SCAN, with Bader's analysis of the density", "program": "our DFT code", "known_error": "In our tests on over 100 crystals, our DFT code's and VASP's mean charges of an element differed by 0.01 e in the median, and by about 0.3 e at most, in perchlorates, where our DFT code's match a calculation with all the electrons."}, "notes": ["Sites are numbered by element in the order of the structure's list, and are given only where an element's atoms differ by 0.05 e or more.", "A Bader charge is not an oxidation state: in a salt it's usually smaller, and in an alloy it also counts how the atoms share the space.", "Our own script averages the atoms' charges, and gives any maximum of the density on a bond between two like atoms of a non-metal or metalloid to those atoms.", "Electrons between the atoms, as in an electride, count as an atom's unless the density has a maximum there.", "The values leave out spin–orbit coupling.", "The remaining notes are on the crystal's structure and ground state.", "Without a U, r²SCAN can turn an insulating oxide or halide with moments into a metal.", "The magnetic orders were compared without spin–orbit coupling, which is strong on Ir, and can change which is lowest.", "r²SCAN can give a metal moments that are too large, or that the real one lacks, and can choose the wrong order."], "values": {"mean_charges_e": {"Ca": 1.61, "La": 2.16, "Ir": 2.16, "O": -1.12}, "charges_of_unlike_sites_e": {"Ir1": 2.09, "Ir2": 2.2, "O1": -1.4, "O2": -1.0, "O3": -1.15, "O4": -1.02, "O5": -1.11}, "mean_basin_volumes_Å3": {"Ca": 11.6, "La": 18.0, "Ir": 11.4, "O": 13.3}}, "structure": {"cell": {"a": 12.807, "b": 7.485, "c": 7.398, "beta": 124.96}, "sites": [["Ca", "2a", 0, 0, 0], ["Ca", "2b", 0, 0.5, 0], ["Ca", "2c", 0, 0, 0.5], ["La", "4e", 0.25, 0.25, 0], ["Ir", "2d", 0, 0.5, 0.5], ["Ir", "4f", 0.25, 0.25, 0.5], ["O", "4i", 0.1204, 0, 0.8661], ["O", "4i", 0.1939, 0, 0.4701], ["O", "4i", 0.4082, 0, 0.1854], ["O", "8j", 0.1126, 0.2959, 0.542], ["O", "8j", 0.1365, 0.2671, 0.1882]], "relaxed_in": "r²SCAN", "starting_structure": "a guess, made by putting other elements into another crystal's structure, and relaxing or resizing it with learned potentials"}, "ground_state": {"method": "r²SCAN", "program": "our DFT code", "energy_above_hull_meV_per_atom": 0, "magnetic_order": "antiferromagnetic"}, "notes_on_the_results": {"notes": ["The remaining notes are on the crystal's structure and ground state.", "Spin–orbit coupling takes the ground state's density of states at the Fermi level from 0.07 to 0.17 per eV per atom."]}, "run_times": {"this_property": ["Our DFT code, r²SCAN single point with Bader charges (44 atoms, 160 k-points, spin-polarised): 3.5 min on 16 vCPUs (AMD EPYC)."]}}